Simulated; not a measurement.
{"property": "how strain changes a point defect's energies", "host": "zircon-type HfSiO4", "formula": "HfSiO4", "defect": "F on a site of O paired with Y on a site of Hf", "symbol": "F_O–Y_Hf", "method": "Plane-wave PAW DFT, in a supercell of 180 sites with one k-point away from Γ, Gaussian smearing of 0.01 eV and no symmetry, at 0 K and without vibrations, dispersion or spin–orbit coupling. Each charge starts from its own lowest site, structure and spin, which a search of many sites, rebonded shapes and random moves had found in r²SCAN and HSE06, without strain and with an older build. HSE06 relaxed the atoms to 0.005 eV/Å without strain, and to 0.01 at each strain of the series. DD-r²SCAN, r²SCAN and HSEsol each moved the atoms again, without strain. Each method has its own lattice and elastic constants, and its cutoff's middle is 510 eV in HSE06, 570 eV in DD-r²SCAN, 570 eV in r²SCAN and 570 eV in HSEsol. DD-r²SCAN is a dielectric-dependent global hybrid on r²SCAN, whose 26.9% of exact exchange is the inverse of r²SCAN's optical permittivity. Each relaxed cell was searched for lower electronic states, with an open shell's net spin held. A strained one starts from the unstrained structure and magnetic order, so another form may come lower under strain. Dipoles come from the stress less the perfect supercell's, averaged over the defect's own symmetry. Charged formation energies have Kumagai and Oba's correction, with r²SCAN's static permittivity and its slope in the strain. Their dipoles take the band edge's own slope, in place of the program's estimated offset.", "known_error": "Against measurements, and as a share of their mean size, HSE06 missed the volumes of 12 dopants in Si, Ge, GaAs and diamond by 20% on average, the pressure shifts of 16 levels in Si, Ge, GaAs and InP by 19%, and the traceless dipoles of 6 defects in Si and diamond by 26%, with every clear sign right. Most of those levels' shifts are largely the band's own. No other host was checked, and so no oxide or nitride.", "definitions": "Strain and stress are positive in tension. The conventional cell's a lies along x and its b in the plane of x and y, and tensors are listed as xx, yy, zz, yz, xz and xy. The elastic dipole is minus the formation energy's slope in the strain, with the atoms' chemical potentials fixed. The relaxation volume is that energy's slope in the pressure, where 1 Å³ is 6.24 meV/GPa. It's the crystal's change of volume at a fixed number of sites. An atom's listed neighbours are only its nearest, and may leave out bonds that are over about a tenth longer. A charged defect's values depend on where its electrons go, and have the Fermi level tied to the valence band's top unless they name the conduction band. Where a strain splits either edge, dipoles and slopes take its mean, while the series takes the highest valence state and the lowest conduction one. Under biaxial strain the crystal is a film on the named plane with a free face, and under uniaxial stress a bar along the named direction with free sides, both by linear elasticity. Slopes are for the printed orientation under each equivalent plane or direction. The series takes at each sign the one that lowers the energy most, as if the defect could turn. Each charge is oriented and turned by itself, so the difference of two charges' printed slopes needn't be a level's. The values hold only for the printed form and its copies under the host's symmetry. Any form on an unlike site or along an unlike bond wasn't strained, though it can lie close in energy and have slopes of the other sign.", "notes": ["By the search it can also take the charge -2, at which it wasn't strained.", "All the methods share a supercell and k-point that needn't have the host's symmetry. Where an unpaired electron has nearly equal orbitals to choose from, that can pick one or turn the dipole.", "r²SCAN has no value for the charge +1, since a carrier spread over the supercell."], "host_crystal": {"space_group": "I4_1/amd", "a_b_c_Å": {"HSE06": [6.591, 6.591, 5.958], "DD-r²SCAN": [6.552, 6.552, 5.937], "r²SCAN": [6.581, 6.581, 5.971], "HSEsol": [6.547, 6.547, 5.927]}, "volume_per_atom_Å3": {"HSE06": 10.78, "DD-r²SCAN": 10.62, "r²SCAN": 10.78, "HSEsol": 10.58}, "bulk_modulus_GPa": {"HSE06": 231, "DD-r²SCAN": 248, "r²SCAN": 235, "HSEsol": 244}, "elastic_constants_in_HSE06_GPa": {"C11": 438, "C12": 66, "C13": 155, "C33": 507, "C44": 116, "C66": 53}, "band_gap_eV": {"HSE06": 7.24, "DD-r²SCAN": 8.67, "r²SCAN": 5.99, "HSEsol": 7.25}, "gap_under_pressure_meV_per_GPa": {"HSE06": 24.6, "DD-r²SCAN": 24.3, "r²SCAN": 24.8, "HSEsol": 22.5}, "dipole_to_add_per_unit_charge_for_the_conduction_band_in_HSE06_eV": [5.8, 5.8, 5.3, 0.0, 0.0, 0.0]}, "states": [{"charge": 1, "net_spin_μB": 1, "structure_in_HSE06": {"point_group_within_0.04_Å": "m", "in_words": "One F has 1 Si at 1.65 Å and 1 Y at 2.31 Å, and lies 0.19 Å from a site of O, which in the perfect crystal has 3 neighbours at a mean 2.00 Å. One Y has 7 O at 2.17 to 2.44 Å, 1 F at 2.31 Å and 2 Si at 2.96 to 3.10 Å, and lies on a site of Hf, which in the perfect crystal has 8 neighbours at a mean 2.19 Å. The largest moments, in μB, are 0.67 on O.", "nearest_atoms_Å": ["Y 0.00 1.12 0.26", "F 0.00 -1.13 -0.26", "Si 0.00 -2.44 -1.25", "O 0.00 3.27 -0.02", "O -2.15 1.06 0.75", "O 2.15 1.07 0.74", "O 1.25 1.03 -1.67", "O -1.25 1.03 -1.67", "O 0.00 -0.25 2.23", "O -0.01 2.28 2.41", "Si 0.00 1.03 -2.70", "Si -0.01 0.88 3.35"]}, "Bader_charges_and_volumes_in_HSE06": "F -0.88 e and 11.8 Å³; Y +2.33 e and 11.1 Å³; the perfect host's Hf +2.85 e and 9.4 Å³; the perfect host's O -1.54 e and 13.1 Å³; the perfect host's Si +3.30 e and 2.8 Å³", "elastic_dipole_eV": {"HSE06": [10.6, 18.0, 14.5, -2.0, 0.0, 0.0], "DD-r²SCAN": [11.1, 20.2, 15.1, -1.9, 0.0, 0.0], "HSEsol": [11.0, 17.3, 14.0, -2.0, 0.0, 0.0]}, "relaxation_volume_Å3": {"HSE06": 9.9, "DD-r²SCAN": 10.0, "HSEsol": 9.3}, "relaxation_volume_with_the_Fermi_level_at_the_conduction_band_Å3": {"HSE06": 13.9, "DD-r²SCAN": 13.9, "HSEsol": 12.9}, "slopes_of_the_formation_energy": {"meV_per_%_of_biaxial_strain": {"(0 0 1)": {"HSE06": -198, "DD-r²SCAN": -221, "HSEsol": -197}}, "meV_per_%_of_strain_under_uniaxial_stress": {"[1 0 0]": {"HSE06": -55, "DD-r²SCAN": -56, "HSEsol": -60}, "[0 1 0]": {"HSE06": -133, "DD-r²SCAN": -153, "HSEsol": -126}}}}, {"charge": 0, "net_spin_μB": 0, "structure_in_HSE06": {"point_group_within_0.1_Å": "m", "in_words": "One F has 1 Si at 1.65 Å and 1 Y at 2.33 Å, and lies 0.17 Å from a site of O, which in the perfect crystal has 3 neighbours at a mean 2.00 Å. One Y has 7 O at 2.15 to 2.39 Å, 1 F at 2.33 Å and 2 Si at 2.99 to 3.00 Å, and lies on a site of Hf, which in the perfect crystal has 8 neighbours at a mean 2.19 Å.", "nearest_atoms_Å": ["Y 0.00 1.13 0.28", "F 0.00 -1.13 -0.28", "Si 0.00 -2.44 -1.28", "O 0.00 3.25 -0.09", "O -2.18 1.00 0.68", "O 2.18 1.01 0.68", "O 0.00 2.28 2.29", "O 1.25 1.01 -1.70", "O -1.25 1.01 -1.70", "O 0.00 -0.26 2.23", "Si 0.00 0.99 3.27", "Si 0.00 1.01 -2.72"]}, "Bader_charges_and_volumes_in_HSE06": "F -0.89 e and 11.8 Å³; Y +2.32 e and 11.1 Å³", "elastic_dipole_eV": {"HSE06": [10.5, 13.6, 14.4, -1.7, 0.0, 0.0], "DD-r²SCAN": [11.3, 14.3, 14.7, -1.8, 0.0, 0.0], "r²SCAN": [11.0, 13.8, 14.2, -1.7, 0.0, 0.0], "HSEsol": [10.8, 13.7, 14.0, -1.8, 0.0, 0.0]}, "relaxation_volume_Å3": {"HSE06": 8.7, "DD-r²SCAN": 8.5, "r²SCAN": 8.7, "HSEsol": 8.3}, "slopes_of_the_formation_energy": {"meV_per_%_of_biaxial_strain": {"(0 0 1)": {"HSE06": -154, "DD-r²SCAN": -166, "r²SCAN": -160, "HSEsol": -159}}, "meV_per_%_of_strain_under_uniaxial_stress": {"[1 0 0]": {"HSE06": -57, "DD-r²SCAN": -63, "r²SCAN": -61, "HSEsol": -60}, "[0 1 0]": {"HSE06": -89, "DD-r²SCAN": -94, "r²SCAN": -91, "HSEsol": -90}}}}], "levels": [{"transition": "(+1/0)", "notes": ["In HSEsol it lies outside the gap."], "above_the_valence_band_eV": {"HSE06": 0.03, "DD-r²SCAN": 0.73, "HSEsol": -0.02}, "growth_of_its_distance_from_the_valence_band_meV_per_GPa": {"HSE06": -8, "DD-r²SCAN": -9, "HSEsol": -6}, "growth_of_its_distance_from_the_conduction_band_meV_per_GPa": {"HSE06": 32, "DD-r²SCAN": 33, "HSEsol": 29}}], "agreement_of_the_methods": "Each of the defect's volumes and slopes has 3 to 4 methods. Of the 11 that aren't close to zero, they agree on every sign, and their range is a median 8% of the largest size. They agree on the order of the charges' volumes.", "series_in_HSE06": {"hydrostatic_pressure": {"volume_change_%": [-1.5, 0.0, 1.5], "pressure_GPa": [3.61, 0.0, -3.33], "band_gap_eV": [7.323, 7.238, 7.152], "charge_+1": {"change_in_formation_energy_meV": [215, 0, -213], "the_same_at_the_conduction_band_meV": [300, 0, -300], "mean_distance_from_F_to_its_1_nearest_Si_Å": [1.645, 1.65, 1.654], "mean_distance_from_Y_to_its_6_nearest_O_Å": [2.251, 2.264, 2.278]}, "charge_0": {"change_in_formation_energy_meV": [189, 0, -188], "mean_distance_from_F_to_its_1_nearest_Si_Å": [1.646, 1.65, 1.654], "mean_distance_from_Y_to_its_7_nearest_O_Å": [2.272, 2.285, 2.297]}, "(+1/0)_above_the_valence_band_eV": [0.007, 0.033, 0.058]}, "biaxial_strain_on_(0 0 1)": {"strain_%": [-2.0, -1.0, 0.0, 1.0, 2.0], "stress_GPa": [-9.11, -4.33, 0.0, 3.88, 7.31], "volume_change_per_unit_strain": 1.39, "band_gap_eV": [7.374, 7.32, 7.238, 7.15, 7.062], "rise_of_the_valence_top_beyond_its_mean_slope_meV": [-2, 1, 0, 5, 11], "charge_+1": {"change_in_formation_energy_meV": [401, 201, 0, -189, -370], "the_same_at_the_conduction_band_meV": [537, 283, 0, -278, -546], "mean_distance_from_F_to_its_1_nearest_Si_Å": [1.639, 1.645, 1.65, 1.654, 1.657], "mean_distance_from_Y_to_its_6_nearest_O_Å": [2.245, 2.254, 2.264, 2.274, 2.285]}, "charge_0": {"change_in_formation_energy_meV": [321, 158, 0, -150, -291], "mean_distance_from_F_to_its_1_nearest_Si_Å": [1.64, 1.645, 1.65, 1.654, 1.658], "mean_distance_from_Y_to_its_7_nearest_O_Å": [2.271, 2.278, 2.285, 2.292, 2.299]}, "(+1/0)_above_the_valence_band_eV": [-0.048, -0.011, 0.033, 0.072, 0.111], "notes": ["At -2% and -1%, (+1/0) lies in the valence band, so the charge +1 isn't stable in the gap there, though the supercell holds it."]}, "uniaxial_stress_along_[1 0 0]_unless_another_is_named": {"strain_%": [-1.0, 0.0, 1.0], "stress_GPa": [-4.05, 0.0, 3.74], "volume_change_per_unit_strain": 0.66, "band_gap_eV": [7.277, 7.238, 7.197], "charge_+1": {"direction": ["[1 0 0]", null, "[0 1 0]"], "change_in_formation_energy_meV": [57, 0, -132], "the_same_at_the_conduction_band_meV": [96, 0, -174], "mean_distance_from_F_to_its_1_nearest_Si_Å": [1.647, 1.65, 1.651], "mean_distance_from_Y_to_its_6_nearest_O_Å": [2.257, 2.264, 2.267]}, "charge_0": {"direction": ["[1 0 0]", null, "[0 1 0]"], "change_in_formation_energy_meV": [58, 0, -88], "mean_distance_from_F_to_its_1_nearest_Si_Å": [1.647, 1.65, 1.651], "mean_distance_from_Y_to_its_7_nearest_O_Å": [2.279, 2.285, 2.286]}, "(+1/0)_above_the_valence_band_eV": [0.034, 0.033, 0.076]}}, "run_times": ["HSE06 relaxation and search for lower states of the perfect supercell, in the DFT code (180 atoms): 38 s on one H200.", "HSE06 relaxation and search for lower states, in the DFT code, 2 runs (180 atoms): 43 to 67 s each on one H100.", "HSE06 relaxations and searches for lower states under strain of the perfect supercell, in the DFT code, 4 runs (180 atoms): 69 to 143 s each on one H200.", "HSE06 relaxations and searches for lower states under strain, in the DFT code, 2 runs (180 atoms): 284 to 396 s each on one H100.", "DD-r²SCAN relaxation and search for lower states of the perfect supercell, in the DFT code (180 atoms): 55 s on one H200.", "DD-r²SCAN relaxation and search for lower states, in the DFT code, 2 runs (180 atoms): 59 to 74 s each on one H100.", "r²SCAN relaxation and search for lower states of the perfect supercell, in the DFT code (180 atoms): 201 s on 16 vCPUs (AMD EPYC).", "r²SCAN relaxation and search for lower states, in the DFT code, 2 runs (180 atoms): 270 to 595 s each on 16 vCPUs (Intel Xeon 6975P-C).", "HSEsol relaxation and search for lower states of the perfect supercell, in the DFT code (180 atoms): 69 s on one H100.", "HSEsol relaxation and search for lower states, in the DFT code, 2 runs (180 atoms): 58 to 71 s each on one H100."]}